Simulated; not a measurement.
{"material": "P2₁/m HfSe₃(001) on R-3m B₆O(01-12)", "family": "junctions of semiconductors and insulators", "design": {"substrate": "B6O", "film": "HfSe3", "fit": 1}, "method": "One abrupt interface between two stoichiometric slabs in vacuum, at 0 K, with the film strained to the substrate. Indices are on the axes of each space group's standard setting. Each crystal was relaxed beforehand in r²SCAN+rVV10 in VASP. The learned potential PET-MAD ranked its faces and endings, and with D3 chose the arrangement, and but for magnetic metals and some other magnets set the film's thinning and inner displacements and each slab's far face, which DFT holds as they are. r²SCAN+rVV10 in our DFT code (PAW, 480 eV, dipole correction) relaxed up to 6 Å on each side of the interface, and the same atoms of each slab alone, for up to three pairs of endings. The values are those of the pair with the highest work of separation less the cost of its two cuts, which is the potential's less what the bare slabs gain in DFT. Band edges are those of the unstrained bulk crystals in HSE06, plus any spin–orbit shift from r²SCAN in VASP, lined up by the atoms' potentials in each slab's middle, and followed to the interface along any field there.", "check_against_measurements": {"summary": "The valence offsets were compared with published measurements on 103 pairs, whatever face was measured, and the conduction offsets on 40, many of them derived from measured gaps. They were 0.91 and 0.93 eV off (root mean square). Half of the valence offsets were within 0.38 eV, but 19 missed by over 1 eV, and the worst by 3.9 eV. Sorted afterwards, those with a face that is said to be made neutral by a partly filled plane, or with a warning of a field, did no better than predicting no change, and those with a gap of over 6 eV were about 1.2 eV off. The work and the dipole are unchecked. About a fifth of the library was added after this comparison: most of its magnets, ordered alloys and semimetals, every crystal of over 24 atoms, and those with Pr, Nd or a noble gas.", "properties": {"valence offset": {"bar": "missed, with a mean error in a change of 0.92 eV, against a bar of 0.35 and 1.76 for predicting no change", "least_change_taken_as_resolved": "0.95 eV"}, "conduction offset": {"bar": "missed, with a mean error in a change of 0.70 eV, against a bar of 0.35 and 1.42 for predicting no change", "least_change_taken_as_resolved": "0.95 eV"}}}, "warnings": ["Nothing tests how far the two crystals would react in time, or whether this interface could be grown. Other faces, endings or oxygen contents can give very different values."], "caution": "Some of these results are doubtful; see the notes after them.", "substrate": {"formula": "B6O", "space_group": "R-3m", "lattice_lengths_A": [5.373, 5.373, 12.259], "face": "(01-12)", "cells_in_the_ending": 1, "outer_planes_before_relaxing": "B₃, O at 0.6 Å, B₂ at 1.0 Å, B₂ at 1.5 Å", "on_the_relaxed_bare_face": "each element's outermost atom lies at a depth of 0.0 Å for B and 0.5 Å for O", "hse06_gap_eV": 2.8, "r2scan_rvv10_gap_without_spin_orbit_coupling_eV": 2.11, "spin_orbit_coupling_included": false, "bare_ionisation_energy_eV": 6.37, "bare_electron_affinity_eV": 3.56}, "film": {"formula": "HfSe3", "space_group": "P2_1/m", "lattice_lengths_A": [5.377, 3.723, 9.495], "face": "(001)", "cells_in_the_ending": 1, "outer_planes_before_relaxing": "Se₂, Hf at 1.6 Å, Se at 2.6 Å", "on_the_relaxed_bare_face": "each element's outermost atom lies at a depth of 0.0 Å for Se and 1.8 Å for Hf", "note": "The lattice lengths are the unstrained crystal's, and the bare levels the strained film's.", "hse06_gap_eV": 0.83, "r2scan_rvv10_gap_without_spin_orbit_coupling_eV": 0.45, "spin_orbit_coupling_included": true, "bare_ionisation_energy_eV": 5.52, "bare_electron_affinity_eV": 4.69}, "fit": "3 cells of HfSe₃(001) on 2 of B₆O(01-12), with [100] along [01-1-1], in 55.1 Å² and 212 atoms; the film is strained by −3.8% and −4.6% in the plane and +2.9% along its normal", "values": {"valence_offset_eV": 0.83, "conduction_offset_eV": -1.15, "work_of_separation_J_per_m2": 1.23, "shortest_distance_across_A": 2.09, "interface_dipole_eV": -0.02, "alignment": "straddling (type I), with the lower conduction edge in HfSe₃ and the higher valence edge in HfSe₃"}, "standard_errors": {}, "definitions": {"valence_offset_eV": "The film's valence edge less the substrate's.", "conduction_offset_eV": "The film's conduction edge less the substrate's.", "work_of_separation_J_per_m2": "The energy to part the interface into two relaxed slabs, with the film still strained.", "shortest_distance_across_A": "The shortest distance between an atom of the substrate and one of the film.", "interface_dipole_eV": "How far joining raises the film's levels against the substrate's, from where a common vacuum level puts them."}, "search": ["the learned potential PET-MAD, with D3's dispersion, relaxed 32 placings, and has a work of separation of 1.95 J/m² for this one", "B₆O ends, before relaxing and in one cell of its face, in B₃, O at 0.6 Å, B₂ at 1.0 Å, B₂ at 1.5 Å", "HfSe₃ ends, before relaxing and in one cell of its face, in Se₂, Hf at 1.6 Å, Se at 2.6 Å"], "other_endings": [], "bonding": "shortest distance across 2.09 Å (Se–B, the film's atom first); contacts within 1.17 times their covalent radii and 0.7 Å of both atoms' shortest: Se–B 10.9 per nm² at 2.09–2.14 Å", "structure": {"cell_A": [[5.13, 0.0, 0.0], [0.0, 10.745, 0.0], [0.0, 0.0, 60.48]], "symbols": "B B B O B B B B B B O B B B B B B O B B B B B B O B B B B B B O B B B B B B O B B B B B B O B B B B B B O B B B B B B O B B B B B B O B B B B B B O B B B B B B O B B B B B B O B B B B B B O B B B B B B O B B B B B B O B B B B B B O B B B B B B O B B B B B B O B B B B B B O B B B Se Se Hf Se Se Hf Se Se Se Se Hf Se Se Hf Se Se Se Se Hf Se Se Hf Se Se Se Se Hf Se Se Hf Se Se Se Se Hf Se Se Hf Se Se Se Se Hf Se Se Hf Se Se Se Se Hf Se Se Hf Se Se Se Se Hf Se Se Hf Se Se Se Se Hf Se Se Hf Se Se", "substrate_atoms": 140, "positions_from_the_learned_potential_A": [[0.87, 2.69, 7.58], [2.25, 1.88, 7.85], [2.25, 3.5, 7.85], [0.12, 0.0, 8.16], [0.74, 1.2, 8.51], [0.74, 4.17, 8.51], [3.31, 2.69, 8.95], [4.96, 2.69, 8.98], [2.32, 4.12, 9.45], [2.32, 1.25, 9.45], [2.94, 0.0, 9.9], [0.78, 3.56, 10.21], [0.78, 1.81, 10.21], [2.29, 2.69, 10.46], [3.66, 0.0, 11.19], [0.05, 4.48, 11.42], [0.05, 0.9, 11.42], [3.0, 2.69, 11.78], [3.64, 3.96, 12.22], [3.64, 1.41, 12.22], [0.98, 0.0, 12.65], [2.67, 0.0, 12.69], [0.01, 1.41, 13.12], [0.01, 3.96, 13.12], [0.63, 2.69, 13.57], [3.6, 0.89, 13.91], [3.6, 4.48, 13.91], [5.11, 0.0, 14.16], [1.34, 2.69, 14.88], [2.86, 1.8, 15.13], [2.86, 3.58, 15.13], [0.69, 0.0, 15.47], [1.32, 1.27, 15.92], [1.32, 4.1, 15.92], [3.79, 2.69, 16.36], [0.35, 2.69, 16.39], [2.82, 4.1, 16.83], [2.82, 1.27, 16.83], [3.44, 0.0, 17.28], [1.28, 3.58, 17.62], [1.28, 1.8, 17.62], [2.8, 2.69, 17.87], [4.15, 0.0, 18.59], [0.54, 4.48, 18.84], [0.54, 0.89, 18.84], [3.51, 2.69, 19.18], [4.13, 3.96, 19.63], [4.13, 1.41, 19.63], [1.47, 0.0, 20.07], [3.16, 0.0, 20.1], [0.5, 1.41, 20.54], [0.5, 3.96, 20.54], [1.13, 2.69, 20.98], [4.1, 0.9, 21.32], [4.08, 4.49, 21.33], [0.48, 0.0, 21.54], [1.84, 2.71, 22.29], [3.37, 1.85, 22.51], [3.33, 3.61, 22.56], [1.27, 10.74, 22.79], [1.87, 1.26, 23.23], [1.77, 4.09, 23.37], [4.29, 2.7, 23.78], [0.83, 2.62, 23.8], [3.29, 4.15, 24.26], [3.44, 1.22, 24.16], [4.09, 10.74, 24.46], [1.77, 3.37, 25.05], [1.87, 1.63, 24.9], [3.32, 2.66, 25.24], [0.87, 8.06, 7.58], [2.25, 7.25, 7.85], [2.25, 8.87, 7.85], [0.12, 5.37, 8.16], [0.74, 6.57, 8.51], [0.74, 9.55, 8.51], [3.31, 8.06, 8.95], [4.96, 8.06, 8.98], [2.32, 9.5, 9.45], [2.32, 6.62, 9.45], [2.94, 5.37, 9.9], [0.78, 8.94, 10.21], [0.78, 7.18, 10.21], [2.29, 8.06, 10.46], [3.66, 5.37, 11.19], [0.05, 9.85, 11.42], [0.05, 6.27, 11.42], [3.0, 8.06, 11.78], [3.64, 9.33, 12.22], [3.64, 6.78, 12.22], [0.98, 5.37, 12.65], [2.67, 5.37, 12.69], [0.01, 6.78, 13.12], [0.01, 9.33, 13.12], [0.63, 8.06, 13.57], [3.6, 6.26, 13.91], [3.6, 9.86, 13.91], [5.11, 5.37, 14.16], [1.34, 8.06, 14.88], [2.86, 7.17, 15.13], [2.86, 8.95, 15.13], [0.69, 5.37, 15.47], [1.32, 6.65, 15.92], [1.32, 9.47, 15.92], [3.79, 8.06, 16.36], [0.35, 8.06, 16.39], [2.82, 9.47, 16.83], [2.82, 6.65, 16.83], [3.44, 5.37, 17.28], [1.28, 8.95, 17.62], [1.28, 7.17, 17.62], [2.8, 8.06, 17.87], [4.15, 5.37, 18.59], [0.54, 9.86, 18.84], [0.54, 6.26, 18.84], [3.51, 8.06, 19.18], [4.13, 9.33, 19.63], [4.13, 6.78, 19.63], [1.47, 5.37, 20.07], [3.16, 5.37, 20.1], [0.5, 6.78, 20.54], [0.5, 9.33, 20.54], [1.13, 8.06, 20.98], [4.08, 6.25, 21.33], [4.1, 9.84, 21.32], [0.46, 5.37, 21.58], [1.84, 8.04, 22.29], [3.33, 7.14, 22.56], [3.38, 8.9, 22.51], [1.12, 5.37, 22.95], [1.77, 6.65, 23.37], [1.87, 9.49, 23.23], [4.29, 8.04, 23.78], [0.83, 8.13, 23.81], [3.44, 9.53, 24.16], [3.29, 6.6, 24.27], [3.81, 5.37, 24.76], [1.87, 9.12, 24.9], [1.77, 7.38, 25.05], [3.32, 8.08, 25.24], [1.56, 1.8, 52.9], [3.98, 1.79, 52.89], [2.77, 3.58, 51.27], [0.21, 3.58, 50.21], [2.77, 1.79, 49.24], [0.2, 1.79, 48.2], [4.15, 3.48, 46.53], [1.38, 3.69, 46.53], [2.76, 1.71, 43.2], [0.0, 1.87, 43.21], [3.95, 3.58, 41.56], [1.38, 3.58, 40.52], [3.95, 1.79, 39.54], [1.38, 1.79, 38.51], [0.2, 3.48, 36.84], [2.56, 3.69, 36.84], [3.93, 1.71, 33.51], [1.18, 1.87, 33.52], [5.12, 3.58, 31.87], [2.57, 3.7, 30.84], [5.07, 1.75, 29.79], [2.46, 1.95, 28.97], [1.22, 3.61, 27.05], [3.83, 3.35, 27.13], [1.56, 5.38, 52.9], [3.98, 5.37, 52.89], [2.77, 7.17, 51.27], [0.21, 7.16, 50.21], [2.77, 5.38, 49.24], [0.2, 5.37, 48.2], [4.15, 7.06, 46.53], [1.38, 7.27, 46.53], [2.76, 5.3, 43.2], [0.0, 5.45, 43.21], [3.95, 7.16, 41.56], [1.38, 7.16, 40.52], [3.95, 5.37, 39.54], [1.38, 5.37, 38.51], [0.2, 7.06, 36.84], [2.56, 7.27, 36.84], [3.93, 5.3, 33.51], [1.18, 5.45, 33.52], [5.12, 7.16, 31.87], [2.57, 7.04, 30.84], [5.13, 5.37, 29.73], [2.57, 5.37, 28.65], [1.22, 7.14, 27.05], [3.83, 7.39, 27.13], [1.56, 8.97, 52.9], [3.98, 8.95, 52.89], [2.77, 0.0, 51.27], [0.21, 0.0, 50.21], [2.77, 8.96, 49.24], [0.2, 8.96, 48.2], [4.15, 10.64, 46.53], [1.38, 0.11, 46.53], [2.76, 8.88, 43.2], [0.0, 9.03, 43.21], [3.95, 10.74, 41.56], [1.38, 10.75, 40.52], [3.95, 8.95, 39.54], [1.38, 8.96, 38.51], [0.2, 10.64, 36.84], [2.56, 0.11, 36.84], [3.93, 8.88, 33.51], [1.18, 9.03, 33.52], [5.12, 10.74, 31.87], [2.54, 10.74, 30.84], [5.07, 9.0, 29.79], [2.45, 8.79, 28.97], [1.18, 10.74, 26.05], [3.2, 10.74, 27.35]], "relaxed_positions_A": [[0.87, 2.69, 7.58], [2.25, 1.88, 7.85], [2.25, 3.5, 7.85], [0.12, 0.0, 8.16], [0.74, 1.2, 8.51], [0.74, 4.17, 8.51], [3.31, 2.69, 8.95], [4.96, 2.69, 8.98], [2.32, 4.12, 9.45], [2.32, 1.25, 9.45], [2.94, 0.0, 9.9], [0.78, 3.56, 10.21], [0.78, 1.81, 10.21], [2.29, 2.69, 10.46], [3.66, 0.0, 11.19], [0.05, 4.48, 11.42], [0.05, 0.9, 11.42], [3.0, 2.69, 11.78], [3.64, 3.96, 12.22], [3.64, 1.41, 12.22], [0.98, 0.0, 12.65], [2.67, 0.0, 12.69], [0.01, 1.41, 13.12], [0.01, 3.96, 13.12], [0.63, 2.69, 13.57], [3.6, 0.89, 13.91], [3.6, 4.48, 13.91], [5.11, 0.0, 14.16], [1.34, 2.69, 14.88], [2.86, 1.8, 15.13], [2.86, 3.58, 15.13], [0.69, 0.0, 15.47], [1.32, 1.27, 15.92], [1.32, 4.1, 15.92], [3.79, 2.69, 16.36], [0.35, 2.69, 16.39], [2.82, 4.1, 16.83], [2.82, 1.27, 16.83], [3.44, 0.0, 17.28], [1.28, 3.58, 17.62], [1.28, 1.8, 17.62], [2.8, 2.69, 17.87], [4.15, 0.0, 18.59], [0.54, 4.48, 18.84], [0.54, 0.89, 18.84], [3.51, 2.69, 19.18], [4.13, 3.96, 19.63], [4.13, 1.41, 19.63], [1.47, 0.0, 20.07], [3.16, 0.0, 20.1], [0.5, 1.41, 20.54], [0.5, 3.96, 20.54], [1.13, 2.69, 20.99], [4.1, 0.9, 21.32], [4.09, 4.49, 21.33], [0.49, -0.0, 21.56], [1.84, 2.7, 22.3], [3.38, 1.84, 22.52], [3.34, 3.6, 22.56], [1.26, 10.75, 22.81], [1.88, 1.26, 23.26], [1.78, 4.09, 23.38], [4.29, 2.7, 23.79], [0.84, 2.63, 23.81], [3.31, 4.15, 24.28], [3.43, 1.22, 24.19], [4.07, 10.75, 24.49], [1.79, 3.4, 25.06], [1.87, 1.65, 24.92], [3.33, 2.67, 25.26], [0.87, 8.06, 7.58], [2.25, 7.25, 7.85], [2.25, 8.87, 7.85], [0.12, 5.37, 8.16], [0.74, 6.57, 8.51], [0.74, 9.55, 8.51], [3.31, 8.06, 8.95], [4.96, 8.06, 8.98], [2.32, 9.5, 9.45], [2.32, 6.62, 9.45], [2.94, 5.37, 9.9], [0.78, 8.94, 10.21], [0.78, 7.18, 10.21], [2.29, 8.06, 10.46], [3.66, 5.37, 11.19], [0.05, 9.85, 11.42], [0.05, 6.27, 11.42], [3.0, 8.06, 11.78], [3.64, 9.33, 12.22], [3.64, 6.78, 12.22], [0.98, 5.37, 12.65], [2.67, 5.37, 12.69], [0.01, 6.78, 13.12], [0.01, 9.33, 13.12], [0.63, 8.06, 13.57], [3.6, 6.26, 13.91], [3.6, 9.86, 13.91], [5.11, 5.37, 14.16], [1.34, 8.06, 14.88], [2.86, 7.17, 15.13], [2.86, 8.95, 15.13], [0.69, 5.37, 15.47], [1.32, 6.65, 15.92], [1.32, 9.47, 15.92], [3.79, 8.06, 16.36], [0.35, 8.06, 16.39], [2.82, 9.47, 16.83], [2.82, 6.65, 16.83], [3.44, 5.37, 17.28], [1.28, 8.95, 17.62], [1.28, 7.17, 17.62], [2.8, 8.06, 17.87], [4.15, 5.37, 18.59], [0.54, 9.86, 18.84], [0.54, 6.26, 18.84], [3.51, 8.06, 19.18], [4.13, 9.33, 19.63], [4.13, 6.78, 19.63], [1.47, 5.37, 20.07], [3.16, 5.37, 20.1], [0.5, 6.78, 20.54], [0.5, 9.33, 20.54], [1.13, 8.06, 20.99], [4.09, 6.26, 21.33], [4.1, 9.85, 21.32], [0.47, 5.37, 21.59], [1.84, 8.04, 22.3], [3.34, 7.14, 22.56], [3.38, 8.91, 22.52], [1.14, 5.37, 22.94], [1.78, 6.65, 23.38], [1.88, 9.49, 23.26], [4.29, 8.05, 23.79], [0.84, 8.12, 23.81], [3.43, 9.53, 24.19], [3.31, 6.59, 24.28], [3.84, 5.37, 24.73], [1.87, 9.09, 24.92], [1.79, 7.35, 25.06], [3.33, 8.07, 25.26], [1.54, 1.8, 52.91], [3.96, 1.79, 52.9], [2.75, 3.59, 51.28], [0.18, 3.59, 50.22], [2.75, 1.8, 49.25], [0.18, 1.8, 48.21], [4.13, 3.48, 46.54], [1.36, 3.69, 46.54], [2.73, 1.72, 43.22], [-0.02, 1.87, 43.23], [3.93, 3.58, 41.57], [1.36, 3.58, 40.53], [3.93, 1.79, 39.55], [1.36, 1.8, 38.52], [0.18, 3.48, 36.85], [2.53, 3.69, 36.85], [3.91, 1.72, 33.52], [1.15, 1.87, 33.53], [5.1, 3.58, 31.88], [2.54, 3.7, 30.91], [5.04, 1.76, 29.81], [2.41, 2.05, 28.98], [1.22, 3.62, 27.08], [3.83, 3.38, 27.16], [1.54, 5.39, 52.91], [3.96, 5.37, 52.9], [2.75, 7.17, 51.28], [0.18, 7.17, 50.22], [2.75, 5.38, 49.25], [0.18, 5.38, 48.21], [4.13, 7.06, 46.54], [1.36, 7.27, 46.54], [2.73, 5.3, 43.22], [-0.02, 5.46, 43.23], [3.93, 7.16, 41.57], [1.36, 7.17, 40.53], [3.93, 5.38, 39.55], [1.36, 5.38, 38.52], [0.18, 7.06, 36.85], [2.53, 7.27, 36.85], [3.91, 5.3, 33.52], [1.15, 5.46, 33.53], [5.1, 7.16, 31.88], [2.54, 7.04, 30.91], [5.1, 5.37, 29.79], [2.54, 5.37, 28.68], [1.22, 7.12, 27.08], [3.83, 7.36, 27.16], [1.54, 8.97, 52.91], [3.96, 8.95, 52.9], [2.75, 0.01, 51.28], [0.18, 0.0, 50.22], [2.75, 8.96, 49.25], [0.18, 8.96, 48.21], [4.13, 10.64, 46.54], [1.36, 0.11, 46.54], [2.73, 8.88, 43.22], [-0.02, 9.04, 43.23], [3.93, 10.74, 41.57], [1.36, 10.75, 40.53], [3.93, 8.96, 39.55], [1.36, 8.96, 38.52], [0.18, 10.64, 36.85], [2.53, 0.11, 36.85], [3.91, 8.88, 33.52], [1.15, 9.04, 33.53], [5.1, 10.74, 31.88], [2.5, 10.75, 30.84], [5.04, 8.99, 29.81], [2.41, 8.7, 28.98], [1.19, 10.75, 26.08], [3.16, 10.74, 27.42]], "largest_force_eV_per_A": 0.02}, "notes_on_the_results": {"warnings": ["The slab of HfSe₃ carries a field, by which its levels are put 0.18 eV lower at the interface than in its middle. The values are less sure for that.", "In the slab of HfSe₃, the elements' potentials have shifted from the bulk's by amounts that differ by 0.31 eV, and their mean places its edges.", "The joined cell has next to no gap in r²SCAN, so the offsets depend on how the states there are filled.", "The crystals have begun to react or mix, and the values include that. These atoms have lost at least half of their shortest bonds to their own crystal, and are bonded to the other: 1 Se of HfSe₃ (from Hf to B)."]}, "run_times": ["structure search with the learned potential PET-MAD and D3 (212 atoms): 618 s on 16 vCPUs (AMD EPYC).", "r²SCAN+rVV10 potentials and edges of a bulk crystal in our DFT code, 2 runs (8 to 14 atoms): 4 to 6 s each on 16 vCPUs (AMD EPYC).", "HSE06 band edges of a bulk crystal in our DFT code, 2 runs (8 to 14 atoms): 8 to 15 s each on 16 vCPUs (AMD EPYC, Intel Xeon).", "r²SCAN+rVV10 relaxation of a slab in our DFT code, 3 runs (72 to 212 atoms): 88 to 983 s each on 16 vCPUs (Intel Xeon).", "r²SCAN+rVV10 single point of a slab in our DFT code, 3 runs (72 to 212 atoms): 17 to 337 s each on 16 vCPUs (AMD EPYC, Intel Xeon)."]}